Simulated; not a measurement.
{"reaction": "RuCp2 + SiH(OSiH3)3 → RuHCp + Si(OSiH3)3(cyclo[CHCHCHCHCH])", "site": "SiH(OSiH3)3 stands for a hydride. The surface is silica.", "what": "Exchange. It breaks Ru–C and Si–H, and makes Ru–H and Si–C.", "abbreviations": {"Cp": "cyclopentadienyl, C5H5"}, "about": "In area-selective deposition, unwanted growth often starts at a few sites or flaws of the surface that should stay bare. This is one first reaction at such a site, of a precursor, a fragment of one, an inhibitor, a co-reactant or a by-product. The second reactant is a small molecule that stands for one site of a surface, and its other groups only cap the bonds that would go on into the solid. It's free in the gas, so it lacks the solid's stiffness, crowding and neighbouring sites, and a cap that bends round and binds can set a value or a trend. Each molecule is taken as a monomer, though some dimerise, as many of Al's do. The entropies and rates are those of two free molecules, so they don't give a chance of sticking to a surface. The reaction was listed by rule, so the same pair may react faster in another way, and its molecules may never have been made. A complex may be held by a cap, and needn't be the lowest. Formulas show which atoms were joined at the start, and no multiple bonds.", "method": {"program": "PySCF 2.15.1, in Gaussian basis sets with density fitting. Elements beyond Kr have scalar-relativistic core potentials, and lighter ones no relativity.", "search": "The learned potential OrbMol-v2 searched each molecule's shapes, conformers and spins. It sought the path from random guesses with the bonds half made, and by drawing the free molecules together, and followed each saddle down on both sides. Isomers of one complex are taken to interconvert freely.", "structures": "The lowest few forms of each molecule and the lowest path's saddles were relaxed in ωB97X-D3(BJ), in def2-TZVP with def2-SVP on C and H. So were that path's intermediates, and the reactants' complex and the deepest one where the potential binds them by over 34 kJ/mol, in one whole spin. That functional also gave the harmonic vibrations (by finite differences), the dipoles, the Mayer bond orders and the Hirshfeld charges, whose free atoms are spherical, spin-restricted Hartree–Fock ones.", "energies": "Single points on those structures in def2-TZVPD, with no counterpoise correction. ωB97M-V is the main method, and each molecule has the spin that is lowest in it. Open shells are unrestricted, and so is a singlet saddle, pair's complex or molecule with a partly filled d shell, where ωB97X-D3(BJ) finds that lower. Those states were tested for stability only in that functional, from which the others start. The d⁰ molecules of Cr, Ru and Os were tested too, unless a doubt says otherwise, but are taken as open shells only where all four functionals prefer that by 8 kJ/mol or more, since exact exchange favours it. Other singlet molecules are restricted and untested. r²SCAN has no exact exchange, and usually puts barriers too low. Spin–orbit coupling is left out, but for the levels of free O, OH and halogen atoms, which are from separate first-order PBE0 runs in our DFT code.", "thermal_terms": "Ideal gases at 1 bar, of rigid rotors with unscaled harmonic vibrations, each in one conformer. The entropy of modes under about 100 cm⁻¹ is damped by Grimme's formula. All the methods share these terms.", "rates": "Transition-state theory from the free reactants over each saddle, with Eckart's tunnelling. That is in series with their meeting, as hard spheres 5 Å across, and with the products' parting, by detailed balance with such a meeting (or for a single product, with its falling apart at kT/h). They're forward rates, in the limit of high pressure, with any complex in a steady state. An error of 10 kJ/mol changes one eightfold at 300 °C. The shared entropies' error can be tenfold too, and isn't in the spread."}, "known_errors": ["Against measurements on small molecules, ωB97M-V missed three of our five marks. Its reaction enthalpies are off by 7 kJ/mol on average (8%) in 27 cases with no transition metal, which passed, and by 20 (24%) in 14 with one, which missed. Its 16 rates of abstraction are off threefold on average, which passed. Its 12 other rates are off twentyfold, and their changes between like cases by 106%, which missed. The worst are its only two of transition metals: Ti(NMe2)4 with NH3 is ten million times too slow, for no known reason, and Fe(CO)4 with H2, which changes spin, 20,000 times too fast. Its 20 activation energies are off by 7 kJ/mol (42%), which missed. In that order CCSD(T), which lacks that Ti case, is off by 6%, 16%, elevenfold, eightfold and 21%. Four more cases have no calculated rate. Nearly all the rates are of silanes and germanes, and none is of Mo, W, Ru, Rh or Ir, nor of an exchange between centres, a silylation, an addition to an oxo or a transfer of O.", "In 47 random cases with a rate, most of them small, a separate search from other random starts gave one over ten times higher in 1 (2%), by 300,000 times, and over ten times lower in 2.", "DFT refines only the potential's lowest saddle for a stage, unless that fails. ", "No site's model was checked against a measurement on a surface. So a small difference between two sites may be chance."], "molecules": {"RuCp2": {"spin": "singlet", "reacting_bonds": ["Ru–C 2.17 Å, order 0.49; summed over that group's 5 donor atoms, 2.44"], "charges_e": ["Ru +0.30"], "dipole_D": 0.0, "symmetry_number": 10}, "SiH(OSiH3)3": {"spin": "singlet", "reacting_bonds": ["Si–H 1.47 Å, order 0.97"], "charges_e": ["Si +0.56"], "dipole_D": 0.9, "symmetry_number": 3}, "RuHCp": {"spin": "singlet", "reacting_bonds": ["Ru–H 1.66 Å, order 0.91"], "charges_e": ["Ru +0.30"], "dipole_D": 2.26, "symmetry_number": 1}, "Si(OSiH3)3(cyclo[CHCHCHCHCH])": {"spin": "singlet", "reacting_bonds": ["Si–C 1.87 Å, order 0.98"], "charges_e": ["Si +0.56"], "dipole_D": 0.71, "symmetry_number": 1}}, "reaction_enthalpy_at_298_K_kJ_mol": {"ωB97M-V": 328.4, "PW6B95-D3(BJ)": 339.0, "PBE0-D3(BJ)": 330.1, "r²SCAN-D4": 329.2, "range": "10.6 kJ/mol, 3% of their mean size", "signs": "agree"}, "of_which_zero_point_kJ_mol": -10.4, "reaction_entropy_at_298_K_J_mol_K": 46.1, "ωB97M-V_reaction_free_energy_at_1_bar_kJ_mol": {"100 °C": 311.4, "200 °C": 307.0, "300 °C": 302.5, "400 °C": 297.9}, "paths": [{"whole_spin": "singlet", "tries": 124, "path": "The lowest found. A lower one may exist.", "stages": [{"saddle_between": "the reactants' complex and an intermediate that of the reacting bonds has only the old Ru–C and the new Ru–H, by descents on the potential, whose saddle is like this one", "imaginary_mode_cm-1": "147i", "enthalpy_over_the_free_reactants_at_298_K_kJ_mol": {"ωB97M-V": 134.5, "PW6B95-D3(BJ)": 126.0, "PBE0-D3(BJ)": 129.2, "r²SCAN-D4": 126.3, "range": "8.5 kJ/mol, 7% of their mean size", "signs": "agree"}, "of_which_zero_point_kJ_mol": 1.6, "entropy_at_298_K_J_mol_K": -178.9, "parting": ["Ru–C 2.15 Å, order 0.45; summed over that group's 5 donor atoms, 1.65", "Si–H 1.50 Å, order 0.75"], "forming": ["Ru–H 1.91 Å, order 0.21", "Si–C 3.23 Å, order 0.05"], "other_bonds_between_the_two": ["Ru–Si 2.96 Å, order 0.20"], "charge_on_the_first_reactants_atoms_e": 0.1, "structure_Å": "Ru 0.00 0.00 0.00; C -1.60 -0.66 -1.21; H -2.26 -1.49 -0.98; C -1.82 0.72 -0.84; H -2.65 1.10 -0.26; C -0.75 1.49 -1.39; H -0.64 2.57 -1.31; C 0.13 0.60 -2.09; H 1.05 0.89 -2.60; C -0.39 -0.72 -1.99; H 0.05 -1.62 -2.41; C -0.38 -0.18 2.26; H -1.24 0.31 2.71; C 1.01 0.06 2.62; H 1.36 0.89 3.23; C 1.79 -0.89 1.98; H 2.88 -0.92 1.95; C 0.91 -1.75 1.20; H 1.22 -2.65 0.68; C -0.43 -1.42 1.55; H -1.32 -2.01 1.34; Si -0.57 3.34 2.04; H -0.53 2.68 3.36; H -1.73 2.85 1.27; H -0.71 4.80 2.24; O 0.83 3.11 1.23; Si 1.91 2.22 0.40; H 1.75 0.78 0.03; O 3.29 2.23 1.25; Si 3.83 2.40 2.79; H 4.20 1.07 3.34; H 5.03 3.28 2.78; H 2.78 3.01 3.64; O 2.15 2.98 -1.03; Si 1.91 4.54 -1.51; H 2.58 5.48 -0.59; H 0.45 4.84 -1.53; H 2.46 4.68 -2.87"}, {"saddle_between": "an intermediate that of the reacting bonds has only the old Ru–C and the new Ru–H and the products' complex, by descents on the potential, whose saddle is like this one", "imaginary_mode_cm-1": "196i", "enthalpy_over_the_free_reactants_at_298_K_kJ_mol": {"ωB97M-V": 203.1, "PW6B95-D3(BJ)": 199.1, "PBE0-D3(BJ)": 190.4, "r²SCAN-D4": 186.4, "range": "16.7 kJ/mol, 9% of their mean size", "signs": "agree"}, "of_which_zero_point_kJ_mol": 2.3, "entropy_at_298_K_J_mol_K": -201.0, "parting": ["Ru–C 2.14 Å, order 0.50; summed over that group's 5 donor atoms, 1.63", "Si–H 1.71 Å, order 0.41"], "forming": ["Ru–H 1.66 Å, order 0.51", "Si–C 1.99 Å, order 0.80"], "other_bonds_between_the_two": ["Ru–Si 2.68 Å, order 0.35"], "charge_on_the_first_reactants_atoms_e": 0.38, "structure_Å": "Ru 0.00 0.00 0.00; C -0.41 -0.17 -2.11; H -0.74 -1.12 -2.54; C -1.28 0.81 -1.53; H -2.36 0.76 -1.49; C -0.45 1.87 -1.03; H -0.81 2.77 -0.53; C 0.91 1.54 -1.28; H 1.78 2.13 -1.01; C 0.94 0.26 -1.95; H 1.83 -0.27 -2.29; C -0.83 0.19 2.11; H -1.81 0.65 2.27; C 0.37 0.90 1.90; H 0.50 1.98 1.85; C 1.43 -0.08 1.83; H 2.48 0.13 1.63; C 0.90 -1.33 2.20; H 1.48 -2.25 2.26; C -0.52 -1.24 2.48; H -0.88 -1.66 3.42; Si -3.87 -1.95 -0.92; H -4.74 -2.91 -0.19; H -4.04 -2.19 -2.38; H -4.35 -0.57 -0.63; O -2.28 -2.12 -0.59; Si -1.52 -1.99 0.94; H -0.11 -1.65 0.03; O -2.99 -1.71 1.74; Si -3.80 -2.61 2.83; H -3.06 -2.69 4.11; H -5.12 -1.96 3.08; H -4.04 -4.00 2.35; O -1.08 -3.58 1.15; Si -1.28 -4.80 0.06; H -0.74 -6.04 0.69; H -0.52 -4.54 -1.19; H -2.71 -5.03 -0.27"}], "lowest_complexes_found": [{"what": "the products' complex", "enthalpy_over_the_free_reactants_at_298_K_kJ_mol": {"ωB97M-V": 56.4, "PW6B95-D3(BJ)": 59.1, "PBE0-D3(BJ)": 45.3, "r²SCAN-D4": 42.4, "range": "16.7 kJ/mol, 33% of their mean size", "signs": "agree"}, "entropy_at_298_K_J_mol_K": -188.1, "parting": ["Ru–C 2.12 Å, order 0.55; summed over that group's 5 donor atoms, 2.45", "Si–H 2.47 Å, order 0.03"], "forming": ["Ru–H 1.58 Å, order 0.73", "Si–C 1.86 Å, order 1.05"], "charge_on_the_first_reactants_atoms_e": 0.11}, {"what": "a partly reacted form", "enthalpy_over_the_free_reactants_at_298_K_kJ_mol": {"ωB97M-V": 102.9, "PW6B95-D3(BJ)": 107.9, "PBE0-D3(BJ)": 94.3, "r²SCAN-D4": 87.1, "range": "20.8 kJ/mol, 21% of their mean size", "signs": "agree"}, "entropy_at_298_K_J_mol_K": -182.2, "parting": ["Ru–C 2.09 Å, order 0.54; summed over that group's 5 donor atoms, 1.76", "Si–H 1.88 Å, order 0.36"], "forming": ["Ru–H 1.62 Å, order 0.56", "Si–C 2.91 Å, order 0.16"], "other_bonds_between_the_two": ["Ru–Si 2.33 Å, order 0.71"], "charge_on_the_first_reactants_atoms_e": 0.28}]}], "rates": {"°C": [100, 200, 300, 400], "log10_rate_constant_cm3_per_molecule_and_s": {"ωB97M-V": [-53.2, -43.5, -37.1, -32.7], "PW6B95-D3(BJ)": [-54.7, -44.7, -38.1, -33.5], "PBE0-D3(BJ)": [-53.5, -43.7, -37.3, -32.8], "r²SCAN-D4": [-53.4, -43.6, -37.2, -32.7], "range": [1.5, 1.2, 1.0, 0.8]}, "ωB97M-V_log10_chance_per_collision": [-43.6, -33.9, -27.6, -23.2], "ωB97M-V_limited_at_300_°C_by": "the products' parting, so this is only a ceiling, and the need to line up can make the real rate far lower", "ωB97M-V_tunnelling_factor_at_the_highest_saddle": [1.0, 1.0, 1.0, 1.0]}, "run_times": ["search over shapes, conformers and spins, with the learned potential OrbMol-v2, 3 runs (12 to 21 atoms): 53 to 160 s each on 4 vCPUs (AMD EPYC).", "ωB97X-D3(BJ) relaxations and vibrations, and single points in four functionals, in PySCF, 3 runs (12 to 21 atoms): 565 to 1,878 s each on 8 vCPUs (AMD EPYC).", "search over shapes, conformers and spins, with the learned potential OrbMol-v2 (26 atoms): 172 s on 16 vCPUs (AMD EPYC).", "ωB97X-D3(BJ) relaxations and vibrations, and single points in four functionals, in PySCF (26 atoms): 2,479 s on 16 vCPUs (AMD EPYC).", "search for a reaction's path, with the learned potential OrbMol-v2 (38 atoms): 3,925 s on 16 vCPUs (AMD EPYC).", "ωB97X-D3(BJ) saddle search and vibrations, and single points in four functionals, in PySCF, 2 runs (38 atoms): 8,735 to 9,835 s each on 32 vCPUs (AMD EPYC, Intel Xeon).", "ωB97X-D3(BJ) relaxation of a complex, its vibrations, and single points in four functionals, in PySCF, 2 runs (38 atoms): 12,361 to 13,851 s each on 32 vCPUs (AMD EPYC, Intel Xeon)."]}